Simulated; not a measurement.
{"film": "amorphous In–Ga–Zn oxide (In:Ga:Zn = 10:1:1)", "defect": "a doubly ionised oxygen vacancy", "series": "Oxygen vacancies in whole cells of amorphous In–Ga–Zn oxides, from film to film", "method": "Plane-wave PAW DFT in our DFT code, at the one k-point (¼, ¼, ¼) and at the film's own fixed lattice. r²SCAN found the structures, with the middle of a smooth cutoff at 330 eV in the searches and then at 540 eV. HSE06, DD-PBE0 and HISS are single points at those structures, at 510 eV. DD-PBE0 has 1/ε∞ = 0.25 of exact exchange, by the film's calculated ε∞, and HISS is a double range-separated hybrid. An even number of electrons was relaxed without spin, and then tested for a lower magnetic state in r²SCAN, but not in the hybrids. \"HSE06, relaxed\" has each structure converged again in HSE06. The search alone was at the k-point (½, ½, ½). A site is named by the metals about its O in the perfect film. A vacancy's site is the O's place that is left over when all O are matched to those by the least movement. The vacancy was relaxed at every O, and again with each near O halfway into it. Further starts came from a learned potential, which relaxed nine hard shakes at every O, and annealed the 16 lowest sites for 16 ps at up to 900 K. The neutral vacancy was relaxed at every O and about the lowest ionised forms, with metals drawn together, but had no anneal of its own, which may raise the level. A neutral form counts only if it keeps its electrons, though one that gives them to the conduction band may lie lower. A minimum or a hop wasn't kept if its atoms that move over 0.5 Å (16 or more, for a neutral form) form a chain across the cell, and so join their own images. A glass can relax for good when it's disturbed. So at low or limiting minima the defect was undone and the film relaxed, and any gain of over 0.05 eV was added back there, and at each minimum that is nearer to that film than to the first. That test can miss a gain, so a low site may still owe some of its depth to one. It can also find a gain that a form hadn't taken, which puts that form too high. A vacancy's O was put back in its own place and in other holes, 24 of them for the lowest sites. Hops between those minima were then tried in rounds, the likeliest to carry the flow first, by nudged elastic bands, and each saddle was converged and relaxed down both sides. It gets the lesser of their gains, and lies no lower than either. A converged elastic band also joins its own ends, at its top, and a low one that failed to was run longer, with twice the images. A band can step over a narrow saddle or a gain, or pass through a minimum or a hop that spans the cell, and so may join its ends too low. A minimum's chain across the cell was counted from the first film. But once the search had ended, up to two refused minima of charge +2 were tested further, if they lay over 0.05 eV under the lowest and had no chain as counted from a film that had relaxed for good. Each was kept if it stayed that low after more tests for a gain, and also after allowing for its change against plain vacancies in a cell four times as large. A gain that those tests found was also added back at any kept minimum that is nearer to its film than to every earlier one. The long-range barrier is the top of the lowest way that was found from a site to its own periodic image, over the cell's lowest site, without the zero-point energy. The diffusivity D is that of one defect in equilibrium on the whole periodic network, as the mean of three axes. The search aims at the lowest way in any direction, so D is often that of one channel, which repeats from cell to cell. Rates are from harmonic transition-state theory with quantum modes and no thermal expansion, times Skodje and Truhlar's tunnelling factor for a parabolic barrier. A prefactor is one saddle's rate divided by exp(−barrier/kT), so it includes the zero-point energy, which the barrier leaves out. Every method's rate has r²SCAN's prefactor, in which any other mode within 15 cm⁻¹ of zero counts as 15. The modes are the whole cell's, at the search's settings. A site's share of the time includes its vibrations' free energy, and a rate from the lowest site counts only for that site's share. Only the sites and saddles that matter most were converged at 540 eV, and have their own hybrids and modes. The rest keep the search's energies, moved as those moved on average, though a hybrid can reorder them by a few tenths of an eV. A linear fit of ours, of the hybrids' energies to interatomic distances, then picked any further minima of charge +2 that a hybrid might put under the lowest, and up to three of those were converged too. One was passed over if it lay in another relaxed film, or if its own or a neighbour's undoing showed a gain in r²SCAN, or by that fit one of over half its depth in a hybrid. No value is the fit's. It also picked saddles to converge, where their assumed heights made a hybrid's way across seem too low or too high. A step's free energy is never taken as lower than that of either end. Where unconverged minima more than halved D in that way, the weightiest were converged too. A missed hop would make D too low, and a missed deeper site too high. A real film also has rarer and deeper sites than one cell, and other defects that trap, so fewer defects should move more slowly there. A formation energy has the Fermi level at the same method's conduction edge, with the atoms at rest, counts O from ½O₂ and H from ½H₂, and has Kumagai and Oba's correction for a charge's images, as the mean over the cell's converged structures at that charge. The level is the Fermi level at which the lowest forms that were found at the two charges tie, wherever they lie in the cell. It's counted from that edge, so one in the gap is negative. D is the vacancy's, as the net flow of O that it carries, and not a tracer's. D at the edge is for the Fermi level at the conduction edge, if the ionised vacancy freely becomes the cell's lowest neutral one, which is assumed not to move. That one's hops would raise it, and a lower neutral form would lower it. It leaves out the charge +1, and the change in vibrations between those two. In, Ga and Zn count as bonded to O within 2.65, 2.35 and 2.5 Å, and to H within 2.45, 2.2 and 2.25. A bond to O is broken or made if it passes that by 0.15 Å on both sides.", "film's_making": "The film is modelled by 7 cubic, periodic and stoichiometric cells of 177 atoms, with no surface and no hydrogen of their own. A learned potential cooled each from a melt, at 30 K/ps from 1,900 to 700 K, at no pressure. Most compositions were cooled more slowly, but those like this one then tend to crystallise. 1 more of this film's cells was dropped for beginning to crystallise. r²SCAN relaxed the cells to zero pressure, though a cube keeps a shear stress of about 1 GPa, and aged them: it put a vacancy (neutral, and +2) or a proton at each O, or a hydride beside each metal atom, relaxed, undid that and relaxed again, and kept any form that was over 0.04 eV lower with no O–O or metal–metal bond. A wider search can still find lower ones. A sputtered or ALD film isn't made so, and its structure may differ.", "known_errors": "An ionised vacancy's change fills much of so small a cell, so one cell's figures are rough. In six cells of different compositions, r²SCAN's search went on with more starts at every O, about 65% more hops and a longer anneal at 1,000 K. That found a lower way across in three, by 0.10 to 0.32 eV, and moved the barrier by 0.13 eV (root mean square; 9%) and D at 300 °C by 0.9 of a decade. In 12 cells the lowest site and the two weightiest saddles were converged again in a cell eight times as large, in r²SCAN at the lower cutoff and with no new search. The heights of 19 saddles moved by 0.27 eV (root mean square; 19% of the mean barrier), and by up to 0.8, while 5 didn't converge. None of those cells was of lowered density. A minimum that is nearer to several relaxed films than to the first takes the greatest of their gains, which may be too much. At the search's own sites every method takes r²SCAN's gain, which the lowest has in about a third of the cells. Some of a site's depth in a hybrid may be a gain of the film's that r²SCAN lacks. The remaining tests were of single hops in such films. At the full cutoff and with opposite finite differences, 12 hops' r²SCAN prefactors moved by 0.08 of a decade (root mean square; 20%), but the harmonic approximation itself wasn't tested. At the same structures, 31 r²SCAN barriers differed in VASP by 0.05 eV (root mean square; 6%). Against the RPA at the same structures, 36 barriers of defects with H were on average 12% lower in r²SCAN, and 7 to 8% in HSE06 and DD-PBE0, while HISS's scattered by 12%. For 24 of bare vacancies, the root mean square difference was 5% in HSE06 and DD-PBE0, 10% in r²SCAN and 14% in HISS.", "lab_check": "We found no measured barrier or rate that is known to be this defect's, so these values are unchecked. Models of films' anneals and transistors' drift that were built on like calculations have missed their tests against measurements.", "cell": {"name": "cell 4", "atoms": "In60 Ga6 Zn6 O105", "side_Å": 13.36, "film's_density_g/cm³": 6.57, "defects_per_cm³": "4e+20"}, "search": "741 relaxations and 630 tried hops gave 406 minima and 248 saddles that were kept. Of those, 4 sites and 10 tops were converged at 540 eV and kept, which in r²SCAN at 300 °C have 100% of the defect's time and 54% of the resistance. The main ones are given.", "lowest_sites": [{"site": "O 133 (In4)", "film's_change": {"furthest_move": "O by 0.94 Å", "move_over_0.5_Å": "4 O, 3 In and 1 Ga", "bonds_broken": "2 In–O, 1 Ga–O and 1 Zn–O", "bonds_made": "6 In–O"}, "over_the_lowest_eV": {"r²SCAN": 0.0, "HSE06": 0.0, "DD-PBE0": 0.0, "HISS": 0.0, "HSE06, relaxed": 0.0}, "share_of_the_defect's_time_in_r²SCAN": {"100 °C": "45%", "400 °C": "22%"}}, {"site": "O 133 (In4)", "film's_change": {"furthest_move": "O by 1.07 Å", "move_over_0.5_Å": "3 O and 1 In", "bonds_broken": "1 In–O and 1 Zn–O", "bonds_made": "3 In–O"}, "over_the_lowest_eV": {"r²SCAN": 0.07, "HSE06": 0.14, "DD-PBE0": 0.14, "HISS": 0.26, "HSE06, relaxed": 0.13}, "share_of_the_defect's_time_in_r²SCAN": {"100 °C": "39%", "400 °C": "42%"}, "notes": ["Here or in a minimum beside it the film itself has relaxed for good, for which 0.21 eV, from the search, was added to every method's energy."]}, {"site": "O 133 (In4)", "film's_change": {"furthest_move": "O by 1.74 Å", "move_over_0.5_Å": "3 O and 1 In", "bonds_broken": "2 In–O and 1 Zn–O", "bonds_made": "4 In–O and 1 Ga–O"}, "over_the_lowest_eV": {"r²SCAN": 0.14, "HSE06": 0.24, "DD-PBE0": 0.25, "HISS": 0.47, "HSE06, relaxed": 0.24}, "share_of_the_defect's_time_in_r²SCAN": {"100 °C": "16%", "400 °C": "35%"}, "notes": ["Here or in a minimum beside it the film itself has relaxed for good, for which 0.21 eV, from the search, was added to every method's energy."]}], "lowest_way_across_in_r²SCAN": {"steps": 5, "sites": "O 144 (In3Zn)"}, "limiting_steps": [{"step": "the film rearranges about the defect", "top": "a saddle", "sites": ["In3Zn"], "O_moves_Å": 1.12, "film's_change": {"furthest_move": "O by 1.12 Å", "move_over_0.5_Å": "3 O and 1 In", "bonds_broken": "3 In–O", "bonds_made": "2 In–O"}, "moving_O's_metals": "In at 2.07 Å (5 O), In at 2.11 Å (6 O)", "imaginary_wavenumber_cm⁻¹": 121, "over_the_lowest_site_eV": {"HSE06": 1.39, "DD-PBE0": 1.39, "HISS": 1.64, "HSE06, relaxed": 1.39}, "prefactor_from_r²SCAN's_lowest_site_THz": {"100 °C": 87.0, "200 °C": 79.0, "300 °C": 75.0, "400 °C": 73.0}, "share_of_the_network's_resistance_in_r²SCAN": {"100 °C": "32%", "400 °C": "9%"}, "sets_the_barrier_in": ["r²SCAN"]}, {"step": "the film rearranges about the defect", "top": "a saddle", "sites": ["In3Zn"], "O_moves_Å": 2.59, "film's_change": {"furthest_move": "O by 2.59 Å", "move_over_0.5_Å": "7 O and 2 In", "bonds_broken": "9 In–O", "bonds_made": "5 In–O"}, "moving_O's_metals": "In at 2.08 Å (5 O), In at 2.16 Å (5 O), In at 2.33 Å (6 O)", "atoms_within_3.5_Å_of_the_moving_O_xyz": "O 0.00 0.00 0.00; In 1.50 -1.29 0.64; In -0.99 1.63 1.01; In 0.55 1.19 -1.93; In -1.55 -1.83 1.25; O -2.59 1.01 -0.11; O -0.20 2.73 -0.57; O 0.20 -1.48 2.38; O 2.13 -1.65 -1.29; O -1.27 0.69 -2.87; O -2.92 -1.73 -0.44; In -2.90 -0.01 -1.88", "imaginary_wavenumber_cm⁻¹": 84, "over_the_lowest_site_eV": {"r²SCAN": 1.15, "HSE06": 1.25, "DD-PBE0": 1.25, "HISS": 1.39, "HSE06, relaxed": 1.27}, "prefactor_from_r²SCAN's_lowest_site_THz": {"100 °C": 2.0, "200 °C": 2.0, "300 °C": 2.0, "400 °C": 2.0}, "share_of_the_network's_resistance_in_r²SCAN": {"100 °C": "10%", "400 °C": "18%"}}, {"step": "the film rearranges about the defect", "top": "a saddle", "sites": ["In3Zn"], "O_moves_Å": 1.56, "film's_change": {"furthest_move": "O by 1.56 Å", "move_over_0.5_Å": "6 O", "bonds_broken": "2 In–O", "bonds_made": "3 In–O"}, "moving_O's_metals": "In at 2.08 Å (5 O), In at 2.16 Å (5 O), In at 2.44 Å (6 O), In at 2.57 Å (5 O)", "imaginary_wavenumber_cm⁻¹": 111, "over_the_lowest_site_eV": {"r²SCAN": 1.12, "HSE06": 1.15, "DD-PBE0": 1.16, "HISS": 1.27, "HSE06, relaxed": 1.16}, "prefactor_from_r²SCAN's_lowest_site_THz": {"100 °C": 0.94, "200 °C": 0.98, "300 °C": 1.0, "400 °C": 1.0}, "share_of_the_network's_resistance_in_r²SCAN": {"100 °C": "11%", "400 °C": "15%"}}, {"step": "the film rearranges about the defect", "top": "a shallow minimum, from which the path falls with no saddle", "sites": ["In3Zn"], "O_moves_Å": 3.54, "film's_change": {"furthest_move": "O by 3.54 Å", "move_over_0.5_Å": "5 O and 3 In", "bonds_broken": "10 In–O", "bonds_made": "7 In–O"}, "share_of_the_network's_resistance_in_r²SCAN": {"100 °C": "3%", "400 °C": "5%"}, "sets_the_barrier_in": ["HSE06", "DD-PBE0", "HISS", "HSE06, relaxed"], "notes": ["Converging it again in HSE06 moved an atom by 1.3 Å, to another structure, so that has no value."]}], "its_range_across_methods": {"eV": 0.11, "percent_of_their_mean": 9}, "that_barrier_plus_the_lowest_site's_formation_energy_eV": {"DD-PBE0": 2.91, "HISS": 3.36}, "plainly_relaxed_vacancies_over_the_lowest_site_in_r²SCAN_eV": {"least": 0.07, "median": 1.82}, "level_(+2/0)_between_the_lowest_forms,_from_the_conduction_edge_eV": {"r²SCAN": 0.75, "HSE06": 0.64, "DD-PBE0": 0.36, "HISS": 0.37, "HSE06, relaxed": 0.59}, "notes": ["The defect was undone at 48 minima of charge +2, and gains of up to 0.43 eV were added back at 50 of all 406.", "The closing checks raised the way's top by 0.10 eV in r²SCAN, and no other way was tried after that.", "In relaxed HSE06 the barrier rests on a top that has only its HSE06 single point, moved as the others' were.", "At 3 of the converged sites and tops the run in relaxed HSE06 failed or moved away, so the HSE06 single point stands in, plus the others' mean change on relaxing.", "In r²SCAN and HSE06 the level rests on a shallow neutral vacancy, whose electrons the band would probably take in a larger cell."], "run_times": ["rough r²SCAN relaxations of a search, in our DFT code (177 atoms): 33 s on 8 vCPUs (AMD EPYC).", "rough r²SCAN searches for saddles, from guesses or nudged elastic bands, with their descents, in our DFT code, 210 runs (176 atoms): 35 to 166 s each on one H200.", "rough r²SCAN relaxations of a search, in our DFT code, 167 runs (177 atoms): 9 to 50 s each on one H200.", "r²SCAN relaxation and single point, in our DFT code, 6 runs (176 atoms): 14 to 22 s each on one H200.", "single points in HSE06, DD-PBE0, HISS, with the search for lower states, in our DFT code, 14 runs (176 atoms): 40 to 59 s each on one H200.", "HSE06 relaxation and single point, in our DFT code, 6 runs (176 atoms): 22 to 30 s each on one H200.", "the whole cell's rough r²SCAN force constants, by finite differences, in our DFT code, 12 runs (176 atoms): 133 to 180 s each on one H200.", "r²SCAN saddle search and single point, in our DFT code, 8 runs (176 atoms): 14 to 20 s each on one H200.", "HSE06 saddle search and single point, in our DFT code, 7 runs (176 atoms): 30 to 63 s each on one H200.", "the molecule O₂ in each method, in our DFT code (2 atoms): 82 s on one H200."]}